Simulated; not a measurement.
{"property": "how strain changes a point defect's energies", "host": "α-Al2O3", "formula": "Al2O3", "defect": "Rh on a site of Al", "symbol": "Rh_Al", "method": "Plane-wave PAW DFT, in a supercell of 190 sites with one k-point away from Γ, Gaussian smearing of 0.01 eV and no symmetry, at 0 K and without vibrations, dispersion or spin–orbit coupling. Each charge starts from its own lowest site, structure and spin, which a search of many sites, rebonded shapes and random moves had found in r²SCAN and HSE06, without strain. HSE06 relaxed the atoms to 0.005 eV/Å without strain, and to 0.01 at each strain of the series. DD-r²SCAN and r²SCAN each moved the atoms again, without strain. Each method has its own lattice and elastic constants, and its cutoff's middle is 510 eV in HSE06, 570 eV in DD-r²SCAN and 570 eV in r²SCAN. DD-r²SCAN is a dielectric-dependent global hybrid on r²SCAN, whose 32.2% of exact exchange is the inverse of r²SCAN's optical permittivity. G₀W₀ gives only the slope of the host's gap, on r²SCAN's orbitals and lattice and among 4×4×4 k-points. Each relaxed cell was searched for lower electronic states, with an open shell's net spin held. A strained one starts from the unstrained structure and magnetic order, so another form may come lower under strain. Dipoles come from the stress less the perfect supercell's, averaged over the defect's own symmetry. Charged formation energies have Kumagai and Oba's correction, with r²SCAN's static permittivity and its slope in the strain. Their dipoles take the band edge's own slope, in place of the program's estimated offset.", "known_error": "Against measurements, and as a share of their mean size, HSE06 missed the volumes of 12 dopants in Si, Ge, GaAs and diamond by 20% on average, the pressure shifts of 16 levels in Si, Ge, GaAs and InP by 19%, and the traceless dipoles of 6 defects in Si and diamond by 26%, with every clear sign right. Most of those levels' shifts are largely the band's own. No other host was checked, and so no oxide or nitride.", "definitions": "Strain and stress are positive in tension. The conventional cell's a lies along x and its b in the plane of x and y, and tensors are listed as xx, yy, zz, yz, xz and xy. The elastic dipole is minus the formation energy's slope in the strain, with the atoms' chemical potentials fixed. The relaxation volume is that energy's slope in the pressure, where 1 Å³ is 6.24 meV/GPa. It's the crystal's change of volume at a fixed number of sites. An atom's listed neighbours are only its nearest, and may leave out bonds that are over about a tenth longer. A charged defect's values depend on where its electrons go, and have the Fermi level tied to the valence band's top unless they name the conduction band. Where a strain splits either edge, dipoles and slopes take its mean, while the series takes the highest valence state and the lowest conduction one. Under biaxial strain the crystal is a film on the named plane with a free face, and under uniaxial stress a bar along the named direction with free sides, both by linear elasticity. Slopes are for the printed orientation under each equivalent plane or direction. The series takes at each sign the one that lowers the energy most, as if the defect could turn. Each charge is oriented and turned by itself, so the difference of two charges' printed slopes needn't be a level's. The values hold only for the printed form and its copies under the host's symmetry. Any form on an unlike site or along an unlike bond wasn't strained, though it can lie close in energy and have slopes of the other sign.", "notes": ["By the search it can also take the charge -4, -2 and +2, at which it wasn't strained.", "All the methods share a supercell and k-point that needn't have the host's symmetry. Where an unpaired electron has nearly equal orbitals to choose from, that can pick one or turn the dipole."], "host_crystal": {"space_group": "R-3c", "a_b_c_Å": {"HSE06": [4.753, 4.753, 12.98], "DD-r²SCAN": [4.719, 4.719, 12.89], "r²SCAN": [4.759, 4.759, 12.996]}, "volume_per_atom_Å3": {"HSE06": 8.46, "DD-r²SCAN": 8.29, "r²SCAN": 8.5}, "bulk_modulus_GPa": {"HSE06": 258, "DD-r²SCAN": 277, "r²SCAN": 255}, "elastic_constants_in_HSE06_GPa": {"C11": 500, "C12": 166, "C13": 121, "C14": 21, "C24": -21, "C33": 503, "C44": 150, "C56": 21, "C66": 167}, "band_gap_eV": {"HSE06": 8.17, "DD-r²SCAN": 10.51, "r²SCAN": 7.15}, "gap_under_pressure_meV_per_GPa": {"HSE06": 51.3, "DD-r²SCAN": 50.2, "r²SCAN": 49.6, "G₀W₀": 56.8}, "dipole_to_add_per_unit_charge_for_the_conduction_band_in_HSE06_eV": [17.6, 17.6, 5.3, 0.0, 0.0, 0.0]}, "states": [{"charge": 1, "net_spin_μB": 1, "structure_in_HSE06": {"point_group_within_0.04_Å": "3", "in_words": "One Rh has 6 O at 1.95 to 1.98 Å and 1 Al at 2.69 Å, and lies on a site of Al, which in the perfect crystal has 6 neighbours at a mean 1.91 Å. The largest moments, in μB, are 0.71 on Rh.", "nearest_atoms_Å": ["Rh 0.00 0.00 0.00", "O 0.94 -1.43 0.93", "O 0.77 1.53 0.93", "O -1.71 -0.09 0.93", "O -0.77 -1.28 -1.29", "O -0.72 1.30 -1.29", "O 1.49 -0.03 -1.29", "Al 0.00 0.00 -2.69"]}, "Bader_charges_and_volumes_in_HSE06": "Rh +1.73 e and 10.0 Å³; the perfect host's Al +2.59 e and 3.1 Å³; the perfect host's O -1.72 e and 12.0 Å³", "elastic_dipole_eV": {"HSE06": [5.8, 5.8, 13.1, 0.0, 0.0, 0.0], "DD-r²SCAN": [6.3, 6.3, 13.7, 0.0, 0.0, 0.0], "r²SCAN": [6.5, 6.5, 13.8, 0.0, 0.0, 0.0]}, "relaxation_volume_Å3": {"HSE06": 5.2, "DD-r²SCAN": 5.2, "r²SCAN": 5.7}, "relaxation_volume_with_the_Fermi_level_at_the_conduction_band_Å3": {"HSE06": 13.4, "DD-r²SCAN": 13.2, "r²SCAN": 13.7}, "slopes_of_the_formation_energy": {"meV_per_%_of_biaxial_strain": {"(0 0 1)": {"HSE06": -52, "DD-r²SCAN": -60, "r²SCAN": -66}}, "meV_per_%_of_strain_under_uniaxial_stress": {"[1 0 0], [0 1 0], [1 1 0]": {"HSE06": -18, "DD-r²SCAN": -21, "r²SCAN": -23}}}}, {"charge": 0, "net_spin_μB": 0, "structure_in_HSE06": {"point_group_within_0.1_Å": "3", "in_words": "One Rh has 6 O at 2.00 Å, 1 Al at 2.62 Å and 3 Al at 2.80 Å, and lies on a site of Al, which in the perfect crystal has 6 neighbours at a mean 1.91 Å.", "nearest_atoms_Å": ["Rh 0.00 0.00 0.00", "O -0.78 1.58 0.96", "O 0.78 -1.30 -1.31", "O -1.52 -0.03 -1.31", "O 1.75 -0.12 0.96", "O 0.74 1.33 -1.31", "O -0.98 -1.46 0.96", "Al 0.00 0.00 -2.62", "Al -0.01 2.77 -0.39", "Al 2.40 -1.38 -0.39", "Al -2.39 -1.39 -0.39"]}, "Bader_charges_and_volumes_in_HSE06": "Rh +1.39 e and 10.9 Å³", "elastic_dipole_eV": {"HSE06": [8.8, 8.8, 8.2, 0.0, 0.0, 0.0], "DD-r²SCAN": [9.6, 9.6, 8.9, 0.0, 0.0, 0.0], "r²SCAN": [9.4, 9.4, 8.6, 0.0, 0.0, 0.0]}, "relaxation_volume_Å3": {"HSE06": 5.4, "DD-r²SCAN": 5.4, "r²SCAN": 5.7}, "slopes_of_the_formation_energy": {"meV_per_%_of_biaxial_strain": {"(0 0 1)": {"HSE06": -137, "DD-r²SCAN": -150, "r²SCAN": -148}}, "meV_per_%_of_strain_under_uniaxial_stress": {"[1 0 0], [0 1 0], [1 1 0]": {"HSE06": -48, "DD-r²SCAN": -53, "r²SCAN": -52}}}}, {"charge": -1, "net_spin_μB": 1, "structure_in_HSE06": {"point_group_within_0.04_Å": "1", "in_words": "One Rh has 6 O at 2.03 to 2.21 Å and 4 Al at 2.61 to 2.78 Å, and lies on a site of Al, which in the perfect crystal has 6 neighbours at a mean 1.91 Å. The largest moments, in μB, are 0.75 on Rh.", "nearest_atoms_Å": ["Rh 0.00 0.00 0.00", "O -0.80 1.62 0.93", "O 1.80 -0.13 0.93", "O 0.79 -1.31 -1.38", "O -1.54 -0.02 -1.37", "O -1.09 -1.59 0.94", "O 0.75 1.43 -1.51", "Al 0.01 0.03 -2.61", "Al 0.00 2.72 -0.47", "Al 2.37 -1.36 -0.44", "Al -2.37 -1.38 -0.42"]}, "Bader_charges_and_volumes_in_HSE06": "Rh +1.02 e and 12.3 Å³", "elastic_dipole_eV": {"HSE06": [17.9, 18.5, 9.5, -2.6, -1.8, 2.2], "DD-r²SCAN": [19.4, 20.0, 10.3, -2.7, -1.8, 2.3], "r²SCAN": [18.2, 18.7, 9.4, -2.6, -1.8, 2.2]}, "relaxation_volume_Å3": {"HSE06": 9.4, "DD-r²SCAN": 9.5, "r²SCAN": 9.6}, "relaxation_volume_with_the_Fermi_level_at_the_conduction_band_Å3": {"HSE06": 1.2, "DD-r²SCAN": 1.4, "r²SCAN": 1.6}, "slopes_of_the_formation_energy": {"meV_per_%_of_biaxial_strain": {"(0 0 1)": {"HSE06": -319, "DD-r²SCAN": -344, "r²SCAN": -325}}, "meV_per_%_of_strain_under_uniaxial_stress": {"[1 0 0]": {"HSE06": -113, "DD-r²SCAN": -122, "r²SCAN": -116}, "[0 1 0]": {"HSE06": -83, "DD-r²SCAN": -92, "r²SCAN": -86}, "[1 1 0]": {"HSE06": -139, "DD-r²SCAN": -149, "r²SCAN": -142}}}}], "levels": [{"transition": "(+1/0)", "above_the_valence_band_eV": {"HSE06": 1.6, "DD-r²SCAN": 2.46, "r²SCAN": 1.1}, "growth_of_its_distance_from_the_valence_band_meV_per_GPa": {"HSE06": 1, "DD-r²SCAN": 2, "r²SCAN": 0}, "growth_of_its_distance_from_the_conduction_band_meV_per_GPa": {"HSE06": 50, "DD-r²SCAN": 49, "r²SCAN": 50}}, {"transition": "(0/-1)", "above_the_valence_band_eV": {"HSE06": 5.37, "DD-r²SCAN": 6.32, "r²SCAN": 4.66}, "growth_of_its_distance_from_the_valence_band_meV_per_GPa": {"HSE06": 25, "DD-r²SCAN": 25, "r²SCAN": 24}, "growth_of_its_distance_from_the_conduction_band_meV_per_GPa": {"HSE06": 26, "DD-r²SCAN": 25, "r²SCAN": 26}}], "agreement_of_the_methods": "Each of the defect's volumes and slopes has 3 methods. Of the 16 that aren't close to zero, they agree on every sign, and their range is a median 8% of the largest size. They agree on the order of the charges' volumes.", "series_in_HSE06": {"hydrostatic_pressure": {"volume_change_%": [-1.5, 0.0, 1.5], "pressure_GPa": [3.99, 0.0, -3.74], "band_gap_eV": [8.369, 8.17, 7.973], "charge_+1": {"change_in_formation_energy_meV": [130, 0, -124], "the_same_at_the_conduction_band_meV": [329, 0, -321], "mean_distance_from_Rh_to_its_6_nearest_O_Å": [1.953, 1.96, 1.967]}, "charge_0": {"change_in_formation_energy_meV": [132, 0, -126], "mean_distance_from_Rh_to_its_6_nearest_O_Å": [1.993, 2.001, 2.009]}, "charge_-1": {"change_in_formation_energy_meV": [229, 0, -223], "mean_distance_from_Rh_to_its_6_nearest_O_Å": [2.082, 2.091, 2.101]}, "(+1/0)_above_the_valence_band_eV": [1.606, 1.604, 1.601], "(0/-1)_above_the_valence_band_eV": [5.462, 5.365, 5.269]}, "biaxial_strain_on_(0 0 1)": {"strain_%": [-2.0, -1.0, 0.0, 1.0, 2.0], "stress_GPa": [-13.01, -6.29, 0.0, 5.88, 11.37], "volume_change_per_unit_strain": 1.52, "band_gap_eV": [8.594, 8.408, 8.17, 7.843, 7.519], "rise_of_the_valence_top_beyond_its_mean_slope_meV": [222, 88, 0, -2, -6], "charge_+1": {"change_in_formation_energy_meV": [324, 140, 0, -54, -111], "the_same_at_the_conduction_band_meV": [748, 378, 0, -381, -762], "mean_distance_from_Rh_to_its_6_nearest_O_Å": [1.945, 1.952, 1.96, 1.967, 1.975]}, "charge_0": {"change_in_formation_energy_meV": [269, 136, 0, -138, -277], "mean_distance_from_Rh_to_its_6_nearest_O_Å": [1.984, 1.993, 2.001, 2.01, 2.019]}, "charge_-1": {"change_in_formation_energy_meV": [401, 228, 0, -319, -639], "mean_distance_from_Rh_to_its_6_nearest_O_Å": [2.071, 2.081, 2.091, 2.102, 2.112]}, "(+1/0)_above_the_valence_band_eV": [1.548, 1.6, 1.604, 1.519, 1.437], "(0/-1)_above_the_valence_band_eV": [5.497, 5.457, 5.365, 5.184, 5.004]}, "uniaxial_stress_along_[1 0 0]_unless_another_is_named": {"strain_%": [-1.0, 0.0, 1.0], "stress_GPa": [-4.3, 0.0, 4.23], "volume_change_per_unit_strain": 0.53, "band_gap_eV": [8.242, 8.17, 8.053], "rise_of_the_valence_top_beyond_its_mean_slope_meV": [40, 0, 0], "charge_+1": {"change_in_formation_energy_meV": [54, 0, -27], "the_same_at_the_conduction_band_meV": [126, 0, -144], "mean_distance_from_Rh_to_its_6_nearest_O_Å": [1.957, 1.96, 1.962]}, "charge_0": {"change_in_formation_energy_meV": [48, 0, -48], "mean_distance_from_Rh_to_its_6_nearest_O_Å": [1.998, 2.001, 2.004]}, "charge_-1": {"direction": ["[0 1 0]", null, "[1 1 0]"], "change_in_formation_energy_meV": [41, 0, -141], "mean_distance_from_Rh_to_its_6_nearest_O_Å": [2.088, 2.091, 2.095]}, "(+1/0)_above_the_valence_band_eV": [1.598, 1.604, 1.582], "(0/-1)_above_the_valence_band_eV": [5.359, 5.365, 5.273]}}, "run_times": ["HSE06 relaxation and search for lower states of the perfect supercell, in the DFT code (190 atoms): 35 s on one H200.", "HSE06 relaxation and search for lower states, in the DFT code, 3 runs (190 atoms): 26 to 43 s each on one H100.", "HSE06 relaxations and searches for lower states under strain of the perfect supercell, in the DFT code (190 atoms): 43 s on one H100.", "HSE06 relaxations and searches for lower states under strain of the perfect supercell, in the DFT code, 4 runs (190 atoms): 38 to 74 s each on one H200.", "HSE06 relaxations and searches for lower states under strain, in the DFT code, 3 runs (190 atoms): 180 to 287 s each on one H100.", "DD-r²SCAN relaxation and search for lower states of the perfect supercell, in the DFT code (190 atoms): 36 s on one H200.", "DD-r²SCAN relaxation and search for lower states, in the DFT code, 3 runs (190 atoms): 45 to 61 s each on one H100.", "r²SCAN relaxation and search for lower states of the perfect supercell, in the DFT code (190 atoms): 118 s on 8 vCPUs (AMD EPYC).", "r²SCAN relaxation and search for lower states, in the DFT code, 3 runs (190 atoms): 208 to 372 s each on 8 vCPUs (AMD EPYC, Intel Xeon)."]}